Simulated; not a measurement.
{"formula": "Rb2HfSi2O7", "space_group": "P2_1/m", "property": "Bader charges", "method": {"name": "r²SCAN, with Bader's analysis of the density", "program": "our DFT code", "known_error": "In our tests on over 100 crystals, our DFT code's and VASP's mean charges of an element differed by 0.01 e in the median, and by about 0.3 e at most, in perchlorates, where our DFT code's match a calculation with all the electrons."}, "notes": ["Sites are numbered by element in the order of the structure's list, and are given only where an element's atoms differ by 0.05 e or more.", "A Bader charge is not an oxidation state: in a salt it's usually smaller, and in an alloy it also counts how the atoms share the space.", "Our own script averages the atoms' charges, and gives any maximum of the density on a bond between two like atoms of a non-metal or metalloid to those atoms.", "The values leave out spin–orbit coupling.", "The remaining notes are on the crystal's structure and ground state.", "The gap in r²SCAN is typically 20 to 30% too narrow, by our tests."], "structure": {"cell": {"a": 7.212, "b": 5.627, "c": 9.031, "beta": 107.71}, "sites": [["Rb", "2e", 0.185, 0.25, 0.0438], ["Rb", "2e", 0.3066, 0.25, 0.4682], ["Hf", "2e", 0.7705, 0.25, 0.2388], ["Si", "2e", 0.5682, 0.25, 0.8256], ["Si", "2e", 0.9054, 0.25, 0.6664], ["O", "2e", 0.691, 0.25, 0.6977], ["O", "2e", 0.7224, 0.25, 0.9979], ["O", "2e", 0.8478, 0.25, 0.4787], ["O", "4f", 0.0172, 0.0112, 0.7453], ["O", "4f", 0.4376, 0.0111, 0.7861]], "relaxed_in": "r²SCAN", "starting_structure": "a guess, made by putting other elements into another crystal's structure, and relaxing or resizing it with learned potentials"}, "values": {"mean_charges_e": {"Rb": 0.87, "Hf": 2.82, "Si": 3.32, "O": -1.6}, "charges_of_unlike_sites_e": {"O1": -1.7, "O2": -1.59, "O3": -1.57, "O4": -1.59, "O5": -1.58}, "mean_basin_volumes_Å3": {"Rb": 23.8, "Hf": 9.9, "Si": 2.8, "O": 15.9}}, "ground_state": {"method": "r²SCAN", "program": "our DFT code", "energy_above_hull_meV_per_atom": 0, "magnetic_order": "none"}, "run_times": {"this_property": ["Our DFT code, r²SCAN single point with Bader charges (24 atoms, 120 k-points): 11 s on 16 vCPUs (Intel Xeon)."]}}